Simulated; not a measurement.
{"property": "segregation of a dopant, solute or vacancy to a planar fault", "host": "RuAl", "host_structure": "B2", "fault": "antiphase boundary on (1 1 2), with a shift of 1/2[1 1 -1]", "guest": "a vacancy of Al", "series": ["Guests on sites of Al at the antiphase boundary on (1 1 2), with a shift of 1/2[1 1 -1] in B2 RuAl"], "definition": "A segregation energy is that of the cell with the guest at a site, less that with it at the reference, 11.6 Å from the fault's middle. A negative one means that the fault binds the guest. As the clean fault relaxed, its two sides moved 0.5 Å sideways from the ideal structure's.", "method": "r²SCAN, with plane waves and PAW, in a fixed periodic cell of 160 sites, in which the faults lie 24 Å apart and the guest 8.4 Å from its images. The learned potential PET-MAD, which knows no charge, relaxed 15 starts, with the guest or its neighbours pushed off each site. r²SCAN relaxed every atom, from each ideal site, keeping each start's symmetry. The plane waves faded out smoothly about a cutoff of 450 eV, with Gaussian smearing of 0.2 eV, and energies are taken to zero width. It was relaxed on 3×3×1 k-points, and its energy is on 9×7×2. The DFT code's search for lower electronic states ran on each final structure, on the coarser mesh, and included magnetic ones. PBEsol and RPBE repeated the main sites as single points on r²SCAN's structures, at 360 and 360 eV. The structures were scaled by 0.998 for PBEsol and 1.013 for RPBE, which brings the pure host to that functional's own volume. There is no spin–orbit coupling, and no vibration or temperature. Neighbours are listed out to 3.15 Å, or to 1.22 times the nearest one's distance if that is more.", "known_errors": "These segregation energies haven't been checked against measurements. Wider or longer cells, or denser k-meshes, moved the energies of ten substitutional solutes in nonmagnetic elemental metals by 0.005 eV (5%) on average, and at most by 0.02. Larger cells weren't tried in compounds. A search with three times the starts and no symmetry changed one of 13 cases drawn at random, none of them an interstitial, by over 0.01 eV. That was Ni in TiN, by 0.06, which can leave its site in several directions. A metal's expansion is an estimate, corrected by the finer mesh's stress and a guessed stiffness, and can differ by 0.05 Å from its relaxed structure's.", "doubts": ["Some of these results are doubtful; see the notes after them."], "segregation_energy_on_the_site_nearest_the_fault's_middle_eV": {"r2SCAN": -1.831, "PBEsol": -2.008, "RPBE": -1.853}, "agreement": "The methods agree on the sign. They span 0.177, or 9% of their mean size.", "sites": [{"height_ang": -0.69, "segregation_energy_eV": {"r2SCAN": -1.831, "PBEsol": -2.008, "RPBE": -1.853}, "r2SCAN": {"without_the_guest": {"neighbours_ang": "1 Ru at 2.486, 2 Ru at 2.511, 1 Ru at 2.580, 1 Ru at 2.591, 2 Al at 2.611, 1 Ru at 2.814, 3 Al at 2.938, 1 Al at 2.968", "bader_charge_e": 1.97}, "neighbours_ang": "2 Al at 2.369, 1 Ru at 2.393, 1 Ru at 2.454, 2 Ru at 2.476, 1 Ru at 2.510, 2 Al at 2.930, 1 Al at 2.940, 1 Ru at 2.945, 1 Al at 2.960", "segregation_on_the_coarser_mesh_eV": -1.907}}, {"height_ang": -1.89, "segregation_energy_eV": {"r2SCAN": -0.618, "PBEsol": -0.763, "RPBE": -0.71}, "r2SCAN": {"without_the_guest": {"neighbours_ang": "2 Ru at 2.516, 1 Ru at 2.557, 1 Ru at 2.589, 1 Ru at 2.594, 2 Ru at 2.650, 1 Al at 2.876, 1 Ru at 2.903, 2 Al at 2.937, 1 Al at 2.968, 2 Al at 3.023", "bader_charge_e": 2.05}, "neighbours_ang": "1 Ru at 2.427, 2 Ru at 2.466, 1 Ru at 2.529, 2 Ru at 2.552, 1 Ru at 2.628, 1 Al at 2.863, 1 Al at 2.885, 1 Ru at 2.911, 2 Al at 2.955, 2 Al at 3.034", "segregation_on_the_coarser_mesh_eV": -0.654}}, {"height_ang": -3.09, "segregation_energy_eV": {"r2SCAN": 0.05}, "r2SCAN": {"without_the_guest": {"neighbours_ang": "1 Ru at 2.551, 2 Ru at 2.568, 1 Ru at 2.580, 1 Ru at 2.589, 1 Ru at 2.643, 2 Ru at 2.648, 1 Al at 2.940, 1 Al at 2.945, 2 Al at 2.952, 2 Al at 3.023", "bader_charge_e": 2.1}, "neighbours_ang": "1 Ru at 2.397, 2 Ru at 2.482, 1 Ru at 2.555, 1 Ru at 2.561, 1 Ru at 2.592, 2 Ru at 2.656, 1 Al at 2.897, 2 Al at 2.977, 1 Al at 2.989, 2 Al at 3.015", "segregation_on_the_coarser_mesh_eV": -0.007}}, {"height_ang": -10.35, "segregation_energy_eV": {"r2SCAN": -0.021}, "r2SCAN": {"without_the_guest": {"neighbours_ang": "8 Ru at 2.583, 3 Al at 2.982, 3 Al at 2.985", "bader_charge_e": 2.12}, "neighbours_ang": "1 Ru at 2.437, 2 Ru at 2.451, 1 Ru at 2.455, 4 Ru at 2.461, 3 Al at 3.047, 2 Al at 3.052, 1 Al at 3.059", "segregation_on_the_coarser_mesh_eV": -0.016}}, {"height_ang": -11.57, "role": "the reference", "stands_at_eV": 0.0, "r2SCAN": {"without_the_guest": {"neighbours_ang": "8 Ru at 2.583, 5 Al at 2.982, 1 Al at 2.985", "bader_charge_e": 2.12}, "neighbours_ang": "2 Ru at 2.449, 2 Ru at 2.452, 4 Ru at 2.464, 5 Al at 3.048, 1 Al at 3.054"}}], "relaxation_volume_at_the_reference_from_the_cell's_pressure_r2SCAN_ang3": -4.5, "clean_fault_r2SCAN": {"energy_mJ_per_m2": 942, "expansion_along_the_normal_ang": 0.1, "volume_for_each_site_ang3": 13.33}, "perfect_crystal_r2SCAN": {"space_group": "Pm-3m (221)", "unstrained_cell_to_which_the_indices_refer": {"a_ang": 2.983, "b_ang": 2.983, "c_ang": 2.983, "alpha": 90.0, "beta": 90.0, "gamma": 90.0}, "bulk_modulus_at_fixed_shape_and_sites_GPa": 220}, "structures_r2SCAN": {"about": "The atoms are those nearest the guest, in Å from it, with z along the fault's normal.", "cell_ang": [[8.438, 0.0, 0.0], [0.0, 10.334, 0.0], [0.0, -1.344, 24.459]], "at_a_height_of_-0.69_ang": ["Al 1.908 0.399 1.347", "Al -1.908 0.399 1.347", "Ru 0.000 0.837 -2.242", "Ru 0.000 2.450 0.139", "Ru 2.059 -0.956 -0.988", "Ru -2.059 -0.956 -0.988", "Ru 0.000 -2.509 0.059", "Al 2.118 1.631 -1.200", "Al -2.118 1.631 -1.200", "Al 0.000 -1.242 2.664", "Ru 0.000 1.412 2.584", "Al 0.000 -1.721 -2.408", "Ru 2.098 -2.165 1.349", "Ru -2.098 -2.165 1.349", "Ru 2.107 2.960 1.392", "Ru -2.107 2.960 1.392", "Al 2.100 -0.008 -3.548", "Al -2.100 -0.008 -3.548", "Al 0.000 3.433 -2.372", "Al 4.219 -0.034 0.029", "Al 2.114 -3.545 -1.199", "Al -2.114 -3.545 -1.199", "Ru 2.102 -0.447 3.761", "Ru -2.102 -0.447 3.761", "Ru 0.000 -3.830 2.461"], "at_the_reference": ["Ru 0.000 -0.815 2.307", "Ru 0.000 0.817 -2.309", "Ru 0.000 2.452 0.004", "Ru 0.000 -2.452 0.004", "Ru -2.011 -0.820 -1.162", "Ru 2.011 -0.820 -1.162", "Ru -2.011 0.824 1.163", "Ru 2.011 0.824 1.163", "Al 0.000 -1.762 -2.486", "Al -2.161 -1.755 1.241", "Al 2.161 -1.755 1.241", "Al -2.160 1.759 -1.240", "Al 2.160 1.759 -1.240", "Al 0.000 1.764 2.493", "Al 0.000 3.443 -2.430", "Al 0.000 -3.441 2.436", "Al -2.108 0.006 3.653", "Al -2.108 0.000 -3.654", "Al 2.108 0.006 3.653", "Al 2.108 0.000 -3.654", "Al 4.219 0.000 0.001", "Al -2.109 -3.446 -1.218", "Al 2.109 -3.446 -1.218", "Al -2.110 3.450 1.219", "Al 2.110 3.450 1.219"]}, "notes_on_the_results": {"doubts": ["r²SCAN gave the host's atoms moments of up to 0.71 μB, though it isn't a magnet. It tends to overstate metals' magnetism."]}, "run_times": ["r²SCAN relaxation of the perfect crystal, in the DFT code (2 atoms): 15 s on 8 vCPUs (AMD EPYC).", "a search of a boundary's structures on the learned potential PET-MAD (40 atoms): 31 s on 16 vCPUs (Intel Xeon).", "r²SCAN relaxation of a fault, with single points of it and of the perfect crystal, in the DFT code (40 atoms): 887 s on 16 vCPUs (AMD EPYC).", "a search of a guest's sites and forms on the learned potential PET-MAD (160 atoms): 38 s on 16 vCPUs (Intel Xeon).", "r²SCAN runs of the wide cell without a guest, in the DFT code, 2 runs (160 atoms): 278 to 424 s each on 16 vCPUs (AMD EPYC, AMD EPYC 9755).", "r²SCAN relaxation and single point of a guest at one site, in the DFT code, 2 runs (159 atoms): 1,341 to 1,844 s each on 16 vCPUs (AMD EPYC, Intel Xeon).", "r²SCAN relaxation and single point of a guest at one site, in the DFT code, 3 runs (159 atoms): 2,270 to 3,793 s each on 32 vCPUs (AMD EPYC, Intel Xeon).", "PBEsol search for the perfect crystal's volume, in the DFT code (2 atoms): 6 s on 8 vCPUs (AMD EPYC).", "PBEsol single points on r²SCAN's structures, in the DFT code, 3 runs (159 atoms): 637 to 1,353 s each on 16 vCPUs (Intel Xeon, Intel Xeon 6975P-C).", "RPBE search for the perfect crystal's volume, in the DFT code (2 atoms): 9 s on 8 vCPUs (AMD EPYC).", "RPBE single points on r²SCAN's structures, in the DFT code (159 atoms): 962 s on 32 vCPUs (AMD EPYC 9755).", "RPBE single points on r²SCAN's structures, in the DFT code, 2 runs (159 atoms): 423 to 795 s each on 16 vCPUs (AMD EPYC, Intel Xeon 6975P-C)."]}